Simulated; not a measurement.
{"series": "Thermal ALD from Mo(C6H6)2 and N2H4", "what_changes": "the film or its face", "about": "These values are gathered from the members' own records, and the series may have further members that aren't given here. A pair of members is compared in the methods that have both. The methods disagree on it if two put it in opposite orders, each by more than any stated margin, and it's otherwise too close to tell if one is within that margin. Signs are counted likewise. A percentage is null where the mean size is within the margin. Agreement between methods doesn't show that they're right.", "quantities": [{"quantity": "the lowest temperature at which the precursor by itself goes on depositing its metal, or a carbide, nitride, oxide or phosphide of it, in K", "methods_and_checks": ["Our own mean-field simulations of thermal ALD on one face of the film, every 25 °C from 50 to 650 °C, with rate constants from plane-wave DFT: rev-vdW-DF2's structures and vibrations, and each functional's single points. Doses are 10 Pa of the precursor for 2 s and 100 Pa of each co-reactant for 10 s. optB88-vdW is close kin to rev-vdW-DF2, and RPBE has no dispersion, which can give a molecule a false barrier to landing. The model has only the film's own surface and buries free carbon only where a quantity says so, so it can miss the decomposition that ends a real window. It assumes that by-products never return, so that an uphill cycle can run, that a dose of Si or B limits itself, and that just one layer of a compound film can react in a cycle, and mixes freely. It also assumes that H and a co-reactant's own species don't crowd the precursor's, though in DFT's layers they do. Many windows rest on that, so a note gives rev-vdW-DF2's value with shared crowding where it differs. Each cycle has its own list of steps, whose choice can change a carbon-bearing precursor's growth hundreds of times, and decide whether there is any. A full layer can jam, since a step's products need their whole size in it, which can give a false lack of growth. Growth can be very sensitive to those sizes: making one residue 7% smaller cut one cycle's a hundredfold, and giving fragments that differ only in H their own sizes, in place of one, moved some onsets by over 200 K, in several functionals alike. Growth counts as the film's where it's near its composition, the precursor doesn't go on depositing with its residues, and no one foreign solid stays favoured, with over one atom a nm² of its foreign elements on the face, through all the doses (in unlimited growth, the precursor's) of the last cycle, or of most of the last ones where they swing. One usually is after some dose, so a real film may be impure. Growth doesn't count as self-limited where a longer dose of the precursor, or of a co-reactant with Al or Zn, was found to raise the deposit steeply, to several layers. All four functionals put every checked deposition from a halide, a carbonyl or RuO4 too far uphill, by about half of its enthalpy's mean size, so a lack of growth, or etching, may be false even where they agree. This model missed our pass mark against published processes (70% of each outcome right, and temperatures within 50 K, better than guessing their median and 75% in order). So did an earlier version, whose cases guided its changes. It ran at its own doses, on flat faces, and is fitted to no case, but wasn't built blind to any. Growth counted, self-limited or not, at any temperature that the paper tried, unless one foreign solid stayed favoured. The figures are rev-vdW-DF2's. Its new cases are too few for a pass. Of 6 processes that grew the metal, it grew it in 3, but all of those are just old cases with one more dose. In 6 that grew an oxide or a nitride, it grew no metal, but nothing else either. For 7 precursors, its temperatures of decomposition were a mean 219 K from the published ones (42% of the absolute temperature; +162 K with its sign), or 120 K (23%; +40 K) if their carbon can become graphite, against 85 K for guessing their median. Many of the published ones are only upper bounds, and one is disputed. On the old cases, which are no test of the changes, it grew the metal in 19 of the 24 that did (RPBE in 4, and rev-vdW-DF2 in 2 if every adsorbate crowds every other), and wrongly in 3 of the 11 that didn't. It was off by 78 K (16%; +58 K) in 18 lowest reported temperatures of growth, against 47 K for guessing, and by 267 K (50%; +255 K) in 8 of decomposition, or 126 K (24%; +37 K) with graphite, against 86 K. Temperatures outside 50 to 650 °C count as those ends, and without graphite 9 of the 15 precursors didn't decompose below 650 °C. Most of the processes that grew the metal burn the ligands of Ru, Rh or Ir, and none confirms the model's growth from a chloride, or of a silicide or an aluminide. The model also missed our pass mark on published processes for Co, Cu, Ni, Pt, W and four nitrides, with no silicide or aluminide among them. They were listed beforehand, but the model was then changed after runs on closely related cycles, and a few weren't calculated. In rev-vdW-DF2 it grew the metal in 13 of 15 that did (7 if every adsorbate crowds every other, and 4 in RPBE), though two of those were only a Cu precursor's own decomposition. The count stayed at 13 until more of nitrogen's steps were added, which made it 14, but that came after these results had been seen, so the gain is no test. It grew the metal in just 2 of 12 more that had been set aside as poorer tests. It grew a conducting nitride in 2 of 10 that did, and only from 450 °C. Of 28 that gave an oxide, another nitride or nothing, it wrongly grew the conductor in 11 (4 with that crowding), and nothing in 14. With O₂ or O₃ as the only co-reactant, all 12 processes of Co, Cu, Ni and W really gave oxides, but it gave the metal in 7. It was off by a mean 122 K (23% of the absolute temperature; +89 K with its sign) in 11 lowest reported temperatures of growth, most of all on the nitrides, against 79 K for guessing their median. In 11 temperatures of decomposition, many only bounds and none on Cu or Ni, it was off by 264 K (51%; +264 K), or 135 K (26%; +84 K) with graphite, against 66 K. Those figures count as 650 °C the 2 that didn't grow below that, and the 7 that didn't decompose (1 with graphite)."], "members": [{"member": "Mo(110)", "note": "Perhaps lower in RPBE. The precursor's carbon has no sink in the model's main runs, so any that stays shuts the face, and limits the growth by assumption. A lack of deposition by the precursor alone, or a window's upper end, is therefore no sign that it's stable. In the other limit, if its carbon can also become graphite with no barrier, which may be too easy, the precursor alone first goes on depositing at 150 °C in rev-vdW-DF2. Only bare C atoms and chains become graphite, so any other fragments can jam the face, and delay that by over 100 K."}, {"member": "Mo(111)", "note": "No temperature can be given in rev-vdW-DF2, r²SCAN+rVV10, optB88-vdW and RPBE. The precursor's carbon has no sink in the model's main runs, so any that stays shuts the face, and limits the growth by assumption. A lack of deposition by the precursor alone, or a window's upper end, is therefore no sign that it's stable. In the other limit, if its carbon can also become graphite with no barrier, which may be too easy, the precursor alone first goes on depositing at 250 °C in rev-vdW-DF2. Only bare C atoms and chains become graphite, so any other fragments can jam the face, and delay that by over 100 K."}, {"member": "Mo(321)", "note": "No temperature can be given in rev-vdW-DF2 and r²SCAN+rVV10. In the model all sites are alike, and each fragment and top has the best place that was found, so on this face every site can act as the step's edge, and the terraces have no paths of their own. As the precursor lands, a ligand already lets go of much of its hold on the metal, so its binding includes that, and its first barriers aren't those of the whole molecule. Whether a search finds such a form is partly chance, and can make similar precursors' binding differ by over 2 eV. The precursor's carbon has no sink in the model's main runs, so any that stays shuts the face, and limits the growth by assumption. A lack of deposition by the precursor alone, or a window's upper end, is therefore no sign that it's stable. In the other limit, if its carbon can also become graphite with no barrier, which may be too easy, the precursor alone first goes on depositing at 150 °C in rev-vdW-DF2. Only bare C atoms and chains become graphite, so any other fragments can jam the face, and delay that by over 100 K. Near or below the simulated amounts of C*, DFT's layers rebuild the face or react, so their saturation is unsure, and a real face may go on reacting."}, {"member": "β-Mo₂N(001)", "note": "No temperature can be given in rev-vdW-DF2, r²SCAN+rVV10, optB88-vdW and RPBE. On a nitride the model has only some of the states through which a real cycle may run, and the metal has to lose its halogens and organic ligands before it joins the film. That can decide the outcome, so a lack of growth may be false. The precursor's carbon has no sink in the model's main runs, so any that stays shuts the face, and limits the growth by assumption. A lack of deposition by the precursor alone, or a window's upper end, is therefore no sign that it's stable. In the other limit, if its carbon can also become graphite with no barrier, which may be too easy, the precursor alone first goes on depositing at 350 °C in rev-vdW-DF2. Only bare C atoms and chains become graphite, so any other fragments can jam the face, and delay that by over 100 K."}]}, {"quantity": "the lowest temperature at which one dose of the precursor by itself leaves a C atom a nm² in broken ligands, in K", "methods_and_checks": ["Our own mean-field simulations of thermal ALD on one face of the film, every 25 °C from 50 to 650 °C, with rate constants from plane-wave DFT: rev-vdW-DF2's structures and vibrations, and each functional's single points. Doses are 10 Pa of the precursor for 2 s and 100 Pa of each co-reactant for 10 s. optB88-vdW is close kin to rev-vdW-DF2, and RPBE has no dispersion, which can give a molecule a false barrier to landing. The model has only the film's own surface and buries free carbon only where a quantity says so, so it can miss the decomposition that ends a real window. It assumes that by-products never return, so that an uphill cycle can run, that a dose of Si or B limits itself, and that just one layer of a compound film can react in a cycle, and mixes freely. It also assumes that H and a co-reactant's own species don't crowd the precursor's, though in DFT's layers they do. Many windows rest on that, so a note gives rev-vdW-DF2's value with shared crowding where it differs. Each cycle has its own list of steps, whose choice can change a carbon-bearing precursor's growth hundreds of times, and decide whether there is any. A full layer can jam, since a step's products need their whole size in it, which can give a false lack of growth. Growth can be very sensitive to those sizes: making one residue 7% smaller cut one cycle's a hundredfold, and giving fragments that differ only in H their own sizes, in place of one, moved some onsets by over 200 K, in several functionals alike. Growth counts as the film's where it's near its composition, the precursor doesn't go on depositing with its residues, and no one foreign solid stays favoured, with over one atom a nm² of its foreign elements on the face, through all the doses (in unlimited growth, the precursor's) of the last cycle, or of most of the last ones where they swing. One usually is after some dose, so a real film may be impure. Growth doesn't count as self-limited where a longer dose of the precursor, or of a co-reactant with Al or Zn, was found to raise the deposit steeply, to several layers. All four functionals put every checked deposition from a halide, a carbonyl or RuO4 too far uphill, by about half of its enthalpy's mean size, so a lack of growth, or etching, may be false even where they agree. This model missed our pass mark against published processes (70% of each outcome right, and temperatures within 50 K, better than guessing their median and 75% in order). So did an earlier version, whose cases guided its changes. It ran at its own doses, on flat faces, and is fitted to no case, but wasn't built blind to any. Growth counted, self-limited or not, at any temperature that the paper tried, unless one foreign solid stayed favoured. The figures are rev-vdW-DF2's. Its new cases are too few for a pass. Of 6 processes that grew the metal, it grew it in 3, but all of those are just old cases with one more dose. In 6 that grew an oxide or a nitride, it grew no metal, but nothing else either. For 7 precursors, its temperatures of decomposition were a mean 219 K from the published ones (42% of the absolute temperature; +162 K with its sign), or 120 K (23%; +40 K) if their carbon can become graphite, against 85 K for guessing their median. Many of the published ones are only upper bounds, and one is disputed. On the old cases, which are no test of the changes, it grew the metal in 19 of the 24 that did (RPBE in 4, and rev-vdW-DF2 in 2 if every adsorbate crowds every other), and wrongly in 3 of the 11 that didn't. It was off by 78 K (16%; +58 K) in 18 lowest reported temperatures of growth, against 47 K for guessing, and by 267 K (50%; +255 K) in 8 of decomposition, or 126 K (24%; +37 K) with graphite, against 86 K. Temperatures outside 50 to 650 °C count as those ends, and without graphite 9 of the 15 precursors didn't decompose below 650 °C. Most of the processes that grew the metal burn the ligands of Ru, Rh or Ir, and none confirms the model's growth from a chloride, or of a silicide or an aluminide. The model also missed our pass mark on published processes for Co, Cu, Ni, Pt, W and four nitrides, with no silicide or aluminide among them. They were listed beforehand, but the model was then changed after runs on closely related cycles, and a few weren't calculated. In rev-vdW-DF2 it grew the metal in 13 of 15 that did (7 if every adsorbate crowds every other, and 4 in RPBE), though two of those were only a Cu precursor's own decomposition. The count stayed at 13 until more of nitrogen's steps were added, which made it 14, but that came after these results had been seen, so the gain is no test. It grew the metal in just 2 of 12 more that had been set aside as poorer tests. It grew a conducting nitride in 2 of 10 that did, and only from 450 °C. Of 28 that gave an oxide, another nitride or nothing, it wrongly grew the conductor in 11 (4 with that crowding), and nothing in 14. With O₂ or O₃ as the only co-reactant, all 12 processes of Co, Cu, Ni and W really gave oxides, but it gave the metal in 7. It was off by a mean 122 K (23% of the absolute temperature; +89 K with its sign) in 11 lowest reported temperatures of growth, most of all on the nitrides, against 79 K for guessing their median. In 11 temperatures of decomposition, many only bounds and none on Cu or Ni, it was off by 264 K (51%; +264 K), or 135 K (26%; +84 K) with graphite, against 66 K. Those figures count as 650 °C the 2 that didn't grow below that, and the 7 that didn't decompose (1 with graphite)."], "members": [{"member": "Mo(110)", "note": "Perhaps lower in rev-vdW-DF2, r²SCAN+rVV10, optB88-vdW and RPBE. The precursor's carbon has no sink in the model's main runs, so any that stays shuts the face, and limits the growth by assumption. A lack of deposition by the precursor alone, or a window's upper end, is therefore no sign that it's stable. In the other limit, if its carbon can also become graphite with no barrier, which may be too easy, the precursor alone first goes on depositing at 150 °C in rev-vdW-DF2. Only bare C atoms and chains become graphite, so any other fragments can jam the face, and delay that by over 100 K."}, {"member": "Mo(111)", "note": "None up to 923 K in RPBE. Perhaps lower in rev-vdW-DF2, r²SCAN+rVV10 and optB88-vdW. The precursor's carbon has no sink in the model's main runs, so any that stays shuts the face, and limits the growth by assumption. A lack of deposition by the precursor alone, or a window's upper end, is therefore no sign that it's stable. In the other limit, if its carbon can also become graphite with no barrier, which may be too easy, the precursor alone first goes on depositing at 250 °C in rev-vdW-DF2. Only bare C atoms and chains become graphite, so any other fragments can jam the face, and delay that by over 100 K."}, {"member": "Mo(321)", "note": "Perhaps lower in rev-vdW-DF2, r²SCAN+rVV10, optB88-vdW and RPBE. In the model all sites are alike, and each fragment and top has the best place that was found, so on this face every site can act as the step's edge, and the terraces have no paths of their own. As the precursor lands, a ligand already lets go of much of its hold on the metal, so its binding includes that, and its first barriers aren't those of the whole molecule. Whether a search finds such a form is partly chance, and can make similar precursors' binding differ by over 2 eV. The precursor's carbon has no sink in the model's main runs, so any that stays shuts the face, and limits the growth by assumption. A lack of deposition by the precursor alone, or a window's upper end, is therefore no sign that it's stable. In the other limit, if its carbon can also become graphite with no barrier, which may be too easy, the precursor alone first goes on depositing at 150 °C in rev-vdW-DF2. Only bare C atoms and chains become graphite, so any other fragments can jam the face, and delay that by over 100 K. Near or below the simulated amounts of C*, DFT's layers rebuild the face or react, so their saturation is unsure, and a real face may go on reacting."}, {"member": "β-Mo₂N(001)", "note": "None up to 923 K in RPBE. Perhaps lower in rev-vdW-DF2, r²SCAN+rVV10 and optB88-vdW. On a nitride the model has only some of the states through which a real cycle may run, and the metal has to lose its halogens and organic ligands before it joins the film. That can decide the outcome, so a lack of growth may be false. The precursor's carbon has no sink in the model's main runs, so any that stays shuts the face, and limits the growth by assumption. A lack of deposition by the precursor alone, or a window's upper end, is therefore no sign that it's stable. In the other limit, if its carbon can also become graphite with no barrier, which may be too easy, the precursor alone first goes on depositing at 350 °C in rev-vdW-DF2. Only bare C atoms and chains become graphite, so any other fragments can jam the face, and delay that by over 100 K."}]}, {"quantity": "the lowest temperature at which the precursor by itself goes on depositing if its carbon can also become graphite with no barrier, in K", "methods_and_checks": ["Our own mean-field simulations of thermal ALD on one face of the film, every 25 °C from 50 to 650 °C, with rate constants from plane-wave DFT: rev-vdW-DF2's structures and vibrations, and each functional's single points. Doses are 10 Pa of the precursor for 2 s and 100 Pa of each co-reactant for 10 s. optB88-vdW is close kin to rev-vdW-DF2, and RPBE has no dispersion, which can give a molecule a false barrier to landing. The model has only the film's own surface and buries free carbon only where a quantity says so, so it can miss the decomposition that ends a real window. It assumes that by-products never return, so that an uphill cycle can run, that a dose of Si or B limits itself, and that just one layer of a compound film can react in a cycle, and mixes freely. It also assumes that H and a co-reactant's own species don't crowd the precursor's, though in DFT's layers they do. Many windows rest on that, so a note gives rev-vdW-DF2's value with shared crowding where it differs. Each cycle has its own list of steps, whose choice can change a carbon-bearing precursor's growth hundreds of times, and decide whether there is any. A full layer can jam, since a step's products need their whole size in it, which can give a false lack of growth. Growth can be very sensitive to those sizes: making one residue 7% smaller cut one cycle's a hundredfold, and giving fragments that differ only in H their own sizes, in place of one, moved some onsets by over 200 K, in several functionals alike. Growth counts as the film's where it's near its composition, the precursor doesn't go on depositing with its residues, and no one foreign solid stays favoured, with over one atom a nm² of its foreign elements on the face, through all the doses (in unlimited growth, the precursor's) of the last cycle, or of most of the last ones where they swing. One usually is after some dose, so a real film may be impure. Growth doesn't count as self-limited where a longer dose of the precursor, or of a co-reactant with Al or Zn, was found to raise the deposit steeply, to several layers. All four functionals put every checked deposition from a halide, a carbonyl or RuO4 too far uphill, by about half of its enthalpy's mean size, so a lack of growth, or etching, may be false even where they agree. This model missed our pass mark against published processes (70% of each outcome right, and temperatures within 50 K, better than guessing their median and 75% in order). So did an earlier version, whose cases guided its changes. It ran at its own doses, on flat faces, and is fitted to no case, but wasn't built blind to any. Growth counted, self-limited or not, at any temperature that the paper tried, unless one foreign solid stayed favoured. The figures are rev-vdW-DF2's. Its new cases are too few for a pass. Of 6 processes that grew the metal, it grew it in 3, but all of those are just old cases with one more dose. In 6 that grew an oxide or a nitride, it grew no metal, but nothing else either. For 7 precursors, its temperatures of decomposition were a mean 219 K from the published ones (42% of the absolute temperature; +162 K with its sign), or 120 K (23%; +40 K) if their carbon can become graphite, against 85 K for guessing their median. Many of the published ones are only upper bounds, and one is disputed. On the old cases, which are no test of the changes, it grew the metal in 19 of the 24 that did (RPBE in 4, and rev-vdW-DF2 in 2 if every adsorbate crowds every other), and wrongly in 3 of the 11 that didn't. It was off by 78 K (16%; +58 K) in 18 lowest reported temperatures of growth, against 47 K for guessing, and by 267 K (50%; +255 K) in 8 of decomposition, or 126 K (24%; +37 K) with graphite, against 86 K. Temperatures outside 50 to 650 °C count as those ends, and without graphite 9 of the 15 precursors didn't decompose below 650 °C. Most of the processes that grew the metal burn the ligands of Ru, Rh or Ir, and none confirms the model's growth from a chloride, or of a silicide or an aluminide. The model also missed our pass mark on published processes for Co, Cu, Ni, Pt, W and four nitrides, with no silicide or aluminide among them. They were listed beforehand, but the model was then changed after runs on closely related cycles, and a few weren't calculated. In rev-vdW-DF2 it grew the metal in 13 of 15 that did (7 if every adsorbate crowds every other, and 4 in RPBE), though two of those were only a Cu precursor's own decomposition. The count stayed at 13 until more of nitrogen's steps were added, which made it 14, but that came after these results had been seen, so the gain is no test. It grew the metal in just 2 of 12 more that had been set aside as poorer tests. It grew a conducting nitride in 2 of 10 that did, and only from 450 °C. Of 28 that gave an oxide, another nitride or nothing, it wrongly grew the conductor in 11 (4 with that crowding), and nothing in 14. With O₂ or O₃ as the only co-reactant, all 12 processes of Co, Cu, Ni and W really gave oxides, but it gave the metal in 7. It was off by a mean 122 K (23% of the absolute temperature; +89 K with its sign) in 11 lowest reported temperatures of growth, most of all on the nitrides, against 79 K for guessing their median. In 11 temperatures of decomposition, many only bounds and none on Cu or Ni, it was off by 264 K (51%; +264 K), or 135 K (26%; +84 K) with graphite, against 66 K. Those figures count as 650 °C the 2 that didn't grow below that, and the 7 that didn't decompose (1 with graphite)."], "members": [{"member": "Mo(110)", "note": "Perhaps lower in RPBE. The precursor's carbon has no sink in the model's main runs, so any that stays shuts the face, and limits the growth by assumption. A lack of deposition by the precursor alone, or a window's upper end, is therefore no sign that it's stable. In the other limit, if its carbon can also become graphite with no barrier, which may be too easy, the precursor alone first goes on depositing at 150 °C in rev-vdW-DF2. Only bare C atoms and chains become graphite, so any other fragments can jam the face, and delay that by over 100 K.", "rev-vdW-DF2": 423.0, "r²SCAN+rVV10": 423.0, "optB88-vdW": 423.0}, {"member": "Mo(111)", "note": "No temperature can be given in RPBE. The precursor's carbon has no sink in the model's main runs, so any that stays shuts the face, and limits the growth by assumption. A lack of deposition by the precursor alone, or a window's upper end, is therefore no sign that it's stable. In the other limit, if its carbon can also become graphite with no barrier, which may be too easy, the precursor alone first goes on depositing at 250 °C in rev-vdW-DF2. Only bare C atoms and chains become graphite, so any other fragments can jam the face, and delay that by over 100 K.", "optB88-vdW": 498.0}, {"member": "Mo(321)", "note": "In the model all sites are alike, and each fragment and top has the best place that was found, so on this face every site can act as the step's edge, and the terraces have no paths of their own. As the precursor lands, a ligand already lets go of much of its hold on the metal, so its binding includes that, and its first barriers aren't those of the whole molecule. Whether a search finds such a form is partly chance, and can make similar precursors' binding differ by over 2 eV. The precursor's carbon has no sink in the model's main runs, so any that stays shuts the face, and limits the growth by assumption. A lack of deposition by the precursor alone, or a window's upper end, is therefore no sign that it's stable. In the other limit, if its carbon can also become graphite with no barrier, which may be too easy, the precursor alone first goes on depositing at 150 °C in rev-vdW-DF2. Only bare C atoms and chains become graphite, so any other fragments can jam the face, and delay that by over 100 K. Near or below the simulated amounts of C*, DFT's layers rebuild the face or react, so their saturation is unsure, and a real face may go on reacting.", "rev-vdW-DF2": 423.0, "r²SCAN+rVV10": 473.0, "optB88-vdW": 448.0}, {"member": "β-Mo₂N(001)", "note": "No temperature can be given in RPBE. With shared crowding, 673 K. On a nitride the model has only some of the states through which a real cycle may run, and the metal has to lose its halogens and organic ligands before it joins the film. That can decide the outcome, so a lack of growth may be false. The precursor's carbon has no sink in the model's main runs, so any that stays shuts the face, and limits the growth by assumption. A lack of deposition by the precursor alone, or a window's upper end, is therefore no sign that it's stable. In the other limit, if its carbon can also become graphite with no barrier, which may be too easy, the precursor alone first goes on depositing at 350 °C in rev-vdW-DF2. Only bare C atoms and chains become graphite, so any other fragments can jam the face, and delay that by over 100 K.", "r²SCAN+rVV10": 698.0}]}, {"quantity": "the width of the film's window of self-limited growth up to 400 °C, in K (25 for each temperature in it)", "methods_and_checks": ["Our own mean-field simulations of thermal ALD on one face of the film, every 25 °C from 50 to 650 °C, with rate constants from plane-wave DFT: rev-vdW-DF2's structures and vibrations, and each functional's single points. Doses are 10 Pa of the precursor for 2 s and 100 Pa of each co-reactant for 10 s. optB88-vdW is close kin to rev-vdW-DF2, and RPBE has no dispersion, which can give a molecule a false barrier to landing. The model has only the film's own surface and buries free carbon only where a quantity says so, so it can miss the decomposition that ends a real window. It assumes that by-products never return, so that an uphill cycle can run, that a dose of Si or B limits itself, and that just one layer of a compound film can react in a cycle, and mixes freely. It also assumes that H and a co-reactant's own species don't crowd the precursor's, though in DFT's layers they do. Many windows rest on that, so a note gives rev-vdW-DF2's value with shared crowding where it differs. Each cycle has its own list of steps, whose choice can change a carbon-bearing precursor's growth hundreds of times, and decide whether there is any. A full layer can jam, since a step's products need their whole size in it, which can give a false lack of growth. Growth can be very sensitive to those sizes: making one residue 7% smaller cut one cycle's a hundredfold, and giving fragments that differ only in H their own sizes, in place of one, moved some onsets by over 200 K, in several functionals alike. Growth counts as the film's where it's near its composition, the precursor doesn't go on depositing with its residues, and no one foreign solid stays favoured, with over one atom a nm² of its foreign elements on the face, through all the doses (in unlimited growth, the precursor's) of the last cycle, or of most of the last ones where they swing. One usually is after some dose, so a real film may be impure. Growth doesn't count as self-limited where a longer dose of the precursor, or of a co-reactant with Al or Zn, was found to raise the deposit steeply, to several layers. All four functionals put every checked deposition from a halide, a carbonyl or RuO4 too far uphill, by about half of its enthalpy's mean size, so a lack of growth, or etching, may be false even where they agree. This model missed our pass mark against published processes (70% of each outcome right, and temperatures within 50 K, better than guessing their median and 75% in order). So did an earlier version, whose cases guided its changes. It ran at its own doses, on flat faces, and is fitted to no case, but wasn't built blind to any. Growth counted, self-limited or not, at any temperature that the paper tried, unless one foreign solid stayed favoured. The figures are rev-vdW-DF2's. Its new cases are too few for a pass. Of 6 processes that grew the metal, it grew it in 3, but all of those are just old cases with one more dose. In 6 that grew an oxide or a nitride, it grew no metal, but nothing else either. For 7 precursors, its temperatures of decomposition were a mean 219 K from the published ones (42% of the absolute temperature; +162 K with its sign), or 120 K (23%; +40 K) if their carbon can become graphite, against 85 K for guessing their median. Many of the published ones are only upper bounds, and one is disputed. On the old cases, which are no test of the changes, it grew the metal in 19 of the 24 that did (RPBE in 4, and rev-vdW-DF2 in 2 if every adsorbate crowds every other), and wrongly in 3 of the 11 that didn't. It was off by 78 K (16%; +58 K) in 18 lowest reported temperatures of growth, against 47 K for guessing, and by 267 K (50%; +255 K) in 8 of decomposition, or 126 K (24%; +37 K) with graphite, against 86 K. Temperatures outside 50 to 650 °C count as those ends, and without graphite 9 of the 15 precursors didn't decompose below 650 °C. Most of the processes that grew the metal burn the ligands of Ru, Rh or Ir, and none confirms the model's growth from a chloride, or of a silicide or an aluminide. The model also missed our pass mark on published processes for Co, Cu, Ni, Pt, W and four nitrides, with no silicide or aluminide among them. They were listed beforehand, but the model was then changed after runs on closely related cycles, and a few weren't calculated. In rev-vdW-DF2 it grew the metal in 13 of 15 that did (7 if every adsorbate crowds every other, and 4 in RPBE), though two of those were only a Cu precursor's own decomposition. The count stayed at 13 until more of nitrogen's steps were added, which made it 14, but that came after these results had been seen, so the gain is no test. It grew the metal in just 2 of 12 more that had been set aside as poorer tests. It grew a conducting nitride in 2 of 10 that did, and only from 450 °C. Of 28 that gave an oxide, another nitride or nothing, it wrongly grew the conductor in 11 (4 with that crowding), and nothing in 14. With O₂ or O₃ as the only co-reactant, all 12 processes of Co, Cu, Ni and W really gave oxides, but it gave the metal in 7. It was off by a mean 122 K (23% of the absolute temperature; +89 K with its sign) in 11 lowest reported temperatures of growth, most of all on the nitrides, against 79 K for guessing their median. In 11 temperatures of decomposition, many only bounds and none on Cu or Ni, it was off by 264 K (51%; +264 K), or 135 K (26%; +84 K) with graphite, against 66 K. Those figures count as 650 °C the 2 that didn't grow below that, and the 7 that didn't decompose (1 with graphite)."], "members": [{"member": "Mo(110)", "note": "The precursor's carbon has no sink in the model's main runs, so any that stays shuts the face, and limits the growth by assumption. A lack of deposition by the precursor alone, or a window's upper end, is therefore no sign that it's stable. In the other limit, if its carbon can also become graphite with no barrier, which may be too easy, the precursor alone first goes on depositing at 150 °C in rev-vdW-DF2. Only bare C atoms and chains become graphite, so any other fragments can jam the face, and delay that by over 100 K. Growth counts as self-limited at 525 to 650 °C in optB88-vdW; 525 to 650 °C in RPBE, though it's unlimited at a lower temperature. Only thresholds tell the two apart, so it may still rise in step with the dose. Near or below the simulated amounts of CN*, NH* and N*, DFT's layers rebuild the face or react, so their saturation is unsure, and a real face may go on reacting.", "rev-vdW-DF2": 0.0, "r²SCAN+rVV10": 0.0, "optB88-vdW": 0.0, "RPBE": 0.0}, {"member": "Mo(111)", "note": "The precursor's carbon has no sink in the model's main runs, so any that stays shuts the face, and limits the growth by assumption. A lack of deposition by the precursor alone, or a window's upper end, is therefore no sign that it's stable. In the other limit, if its carbon can also become graphite with no barrier, which may be too easy, the precursor alone first goes on depositing at 250 °C in rev-vdW-DF2. Only bare C atoms and chains become graphite, so any other fragments can jam the face, and delay that by over 100 K. Near or below the simulated amounts of N*, DFT's layers rebuild the face or react, so their saturation is unsure, and a real face may go on reacting.", "rev-vdW-DF2": 0.0, "r²SCAN+rVV10": 0.0, "optB88-vdW": 0.0, "RPBE": 0.0}, {"member": "Mo(321)", "note": "In the model all sites are alike, and each fragment and top has the best place that was found, so on this face every site can act as the step's edge, and the terraces have no paths of their own. As the precursor lands, a ligand already lets go of much of its hold on the metal, so its binding includes that, and its first barriers aren't those of the whole molecule. Whether a search finds such a form is partly chance, and can make similar precursors' binding differ by over 2 eV. The precursor's carbon has no sink in the model's main runs, so any that stays shuts the face, and limits the growth by assumption. A lack of deposition by the precursor alone, or a window's upper end, is therefore no sign that it's stable. In the other limit, if its carbon can also become graphite with no barrier, which may be too easy, the precursor alone first goes on depositing at 150 °C in rev-vdW-DF2. Only bare C atoms and chains become graphite, so any other fragments can jam the face, and delay that by over 100 K. Near or below the simulated amounts of C* and N*, DFT's layers rebuild the face or react, so their saturation is unsure, and a real face may go on reacting.", "rev-vdW-DF2": 0.0, "r²SCAN+rVV10": 0.0, "optB88-vdW": 0.0, "RPBE": 0.0}, {"member": "β-Mo₂N(001)", "note": "On a nitride the model has only some of the states through which a real cycle may run, and the metal has to lose its halogens and organic ligands before it joins the film. That can decide the outcome, so a lack of growth may be false. In rev-vdW-DF2 a deposit of another composition grows at 575 to 650 °C, which doesn't count as the film. At 575 °C the solids gain 0.99 N for each Mo. The precursor's carbon has no sink in the model's main runs, so any that stays shuts the face, and limits the growth by assumption. A lack of deposition by the precursor alone, or a window's upper end, is therefore no sign that it's stable. In the other limit, if its carbon can also become graphite with no barrier, which may be too easy, the precursor alone first goes on depositing at 350 °C in rev-vdW-DF2. Only bare C atoms and chains become graphite, so any other fragments can jam the face, and delay that by over 100 K. Near or below the simulated amounts of N*, DFT's layers rebuild the face or react, so their saturation is unsure, and a real face may go on reacting.", "rev-vdW-DF2": 0.0, "r²SCAN+rVV10": 0.0, "optB88-vdW": 0.0, "RPBE": 0.0}], "agreement": {"margin": 25.0, "all methods but RPBE": {"on_each_member's_sign": {"agree": 0, "disagree": 0, "too_close_to_tell": 4}, "on_each_pair's_order": {"agree": 0, "disagree": 0, "too_close_to_tell": 6}}, "all methods": {"on_each_member's_sign": {"agree": 0, "disagree": 0, "too_close_to_tell": 4}, "on_each_pair's_order": {"agree": 0, "disagree": 0, "too_close_to_tell": 6}}, "r²SCAN+rVV10 against rev-vdW-DF2": {"on_each_member's_sign": {"agree": 0, "disagree": 0, "too_close_to_tell": 4}, "on_each_pair's_order": {"agree": 0, "disagree": 0, "too_close_to_tell": 6}, "mean_difference": 0.0, "mean_absolute_difference_as_percent_of_the_mean_size": null, "mean_absolute_difference_in_changes_between_members_as_percent_of_their_mean_size": null}, "optB88-vdW against rev-vdW-DF2": {"on_each_member's_sign": {"agree": 0, "disagree": 0, "too_close_to_tell": 4}, "on_each_pair's_order": {"agree": 0, "disagree": 0, "too_close_to_tell": 6}, "mean_difference": 0.0, "mean_absolute_difference_as_percent_of_the_mean_size": null, "mean_absolute_difference_in_changes_between_members_as_percent_of_their_mean_size": null}, "RPBE against rev-vdW-DF2": {"on_each_member's_sign": {"agree": 0, "disagree": 0, "too_close_to_tell": 4}, "on_each_pair's_order": {"agree": 0, "disagree": 0, "too_close_to_tell": 6}, "mean_difference": 0.0, "mean_absolute_difference_as_percent_of_the_mean_size": null, "mean_absolute_difference_in_changes_between_members_as_percent_of_their_mean_size": null}}}]}